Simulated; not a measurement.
{"material": "R-3c IrF₃(10-14) on Pca2₁ HfO₂(110)", "family": "junctions of semiconductors and insulators", "design": {"substrate": "HfO2 Pca2_1", "film": "IrF3", "fit": 1}, "method": "One abrupt interface between two stoichiometric slabs in vacuum, at 0 K, with the film strained to the substrate. Indices are on the axes of each space group's standard setting. Each crystal was relaxed beforehand in r²SCAN+rVV10 in VASP. The learned potential PET-MAD ranked its faces and endings, and with D3 chose the arrangement, and but for magnetic metals and some other magnets set the film's thinning and inner displacements and each slab's far face, which DFT holds as they are. r²SCAN+rVV10 in our DFT code (PAW, 480 eV, dipole correction) relaxed up to 6 Å on each side of the interface, and the same atoms of each slab alone, for up to three pairs of endings. The values are those of the pair with the highest work of separation less the cost of its two cuts, which is the potential's less what the bare slabs gain in DFT. Band edges are those of the unstrained bulk crystals in HSE06, plus any spin–orbit shift from r²SCAN in VASP, lined up by the atoms' potentials in each slab's middle, and followed to the interface along any field there.", "check_against_measurements": {"summary": "The valence offsets were compared with published measurements on 103 pairs, whatever face was measured, and the conduction offsets on 40, many of them derived from measured gaps. They were 0.91 and 0.93 eV off (root mean square). Half of the valence offsets were within 0.38 eV, but 19 missed by over 1 eV, and the worst by 3.9 eV. Sorted afterwards, those with a face that is said to be made neutral by a partly filled plane, or with a warning of a field, did no better than predicting no change, and those with a gap of over 6 eV were about 1.2 eV off. The work and the dipole are unchecked. About a fifth of the library was added after this comparison: most of its magnets, ordered alloys and semimetals, every crystal of over 24 atoms, and those with Pr, Nd or a noble gas.", "properties": {"valence offset": {"bar": "missed, with a mean error in a change of 0.92 eV, against a bar of 0.35 and 1.76 for predicting no change", "least_change_taken_as_resolved": "0.95 eV"}, "conduction offset": {"bar": "missed, with a mean error in a change of 0.70 eV, against a bar of 0.35 and 1.42 for predicting no change", "least_change_taken_as_resolved": "0.95 eV"}}}, "known_limit": "Our DFT code often warns that a k-mesh, which is shifted off Γ, lacks the crystal's symmetry. For 107 bulk crystals with that warning, the HSE06 gaps were within 0.1 eV of VASP's. Its effect on the slabs is untested.", "warnings": ["Nothing tests how far the two crystals would react in time, or whether this interface could be grown. Other faces, endings or oxygen contents can give very different values."], "caution": "Some of these results are doubtful; see the notes after them.", "substrate": {"formula": "HfO2", "space_group": "Pca2_1", "lattice_lengths_A": [5.223, 5.015, 5.037], "face": "(110)", "cells_in_the_ending": 1, "outer_planes_before_relaxing": "HfO₃, Hf at 0.4 Å, O at 0.9 Å, O at 1.3 Å", "on_the_relaxed_bare_face": "each element's outermost atom lies at a depth of 0.0 Å for O and 0.4 Å for Hf", "hse06_gap_eV": 6.04, "r2scan_rvv10_gap_without_spin_orbit_coupling_eV": 4.95, "spin_orbit_coupling_included": true, "bare_ionisation_energy_eV": 7.11, "bare_electron_affinity_eV": 1.07}, "film": {"formula": "IrF3", "space_group": "R-3c", "lattice_lengths_A": [4.888, 4.888, 13.604], "face": "(10-14)", "cells_in_the_ending": 1, "outer_planes_before_relaxing": "F₂, Ir₂F₂ at 0.9 Å, F₂ at 1.7 Å, F₂ at 2.7 Å", "on_the_relaxed_bare_face": "each element's outermost atom lies at a depth of 0.0 Å for F and 1.1 Å for Ir", "note": "The lattice lengths are the unstrained crystal's, and the bare levels the strained film's.", "hse06_gap_eV": 3.23, "r2scan_rvv10_gap_without_spin_orbit_coupling_eV": 1.74, "spin_orbit_coupling_included": true, "bare_ionisation_energy_eV": 7.86, "bare_electron_affinity_eV": 4.63}, "fit": "1 cell of IrF₃(10-14) on 1 of HfO₂(110), with [1-210] along [001], in 36.5 Å² and 116 atoms; the film is strained by +3.0% and +0.0% in the plane and −2.0% along its normal", "values": {"valence_offset_eV": 1.63, "conduction_offset_eV": -1.18, "work_of_separation_J_per_m2": 3.41, "shortest_distance_across_A": 2.0, "interface_dipole_eV": 2.38, "alignment": "straddling (type I), with the lower conduction edge in IrF₃ and the higher valence edge in IrF₃"}, "standard_errors": {}, "definitions": {"valence_offset_eV": "The film's valence edge less the substrate's.", "conduction_offset_eV": "The film's conduction edge less the substrate's.", "work_of_separation_J_per_m2": "The energy to part the interface into two relaxed slabs, with the film still strained.", "shortest_distance_across_A": "The shortest distance between an atom of the substrate and one of the film.", "interface_dipole_eV": "How far joining raises the film's levels against the substrate's, from where a common vacuum level puts them."}, "search": ["the learned potential PET-MAD, with D3's dispersion, relaxed 128 placings of 6 pairs of endings, and has a work of separation of 3.36 J/m² for this one", "HfO₂ ends, before relaxing and in one cell of its face, in HfO₃, Hf at 0.4 Å, O at 0.9 Å, O at 1.3 Å", "IrF₃ ends, before relaxing and in one cell of its face, in F₂, Ir₂F₂ at 0.9 Å, F₂ at 1.7 Å, F₂ at 2.7 Å"], "other_endings": ["in the same DFT with HfO₂ ending in O, Hf₂O at 0.6 Å, O₂ at 0.9 Å, HfO₃ at 2.4 Å, which ranks 0.25 J/m² behind: valence offset +1.60 eV, conduction offset −1.21 eV, dipole +2.28 eV and work of separation 3.28 J/m², with a bare ionisation energy of 7.18 eV for HfO₂ and F–Hf nearest across (its joined cell's furthest atom, of O, moved 1.05 Å; less sure, for states deep in a bare slab's gap)", "in the same DFT with IrF₃ ending in F, F at 0.9 Å, Ir₂F₂ at 1.8 Å, F₂ at 2.7 Å (the cut goes through a plane of F₂, and leaves it partly filled, with F), which ranks 0.28 J/m² behind: valence offset +2.19 eV, conduction offset −0.62 eV, dipole +3.30 eV and work of separation 3.27 J/m², with a bare ionisation energy of 8.22 eV for IrF₃ and Ir–O nearest across (its joined cell's furthest atom, of O, moved 2.28 Å; less sure, for next to no gap in the joined cell, states deep in a bare slab's gap, a rearranged joined cell and the start of a reaction or of mixing)"], "bonding": "shortest distance across 2.00 Å (F–Hf, the film's atom first); contacts within 1.17 times their covalent radii and 0.7 Å of both atoms' shortest: F–Hf 8.2 per nm² at 2.00–2.63 Å, Ir–O 5.5 per nm² at 2.05–2.06 Å", "structure": {"cell_A": [[5.037, 0.0, 0.0], [0.0, 7.24, 0.0], [0.0, 0.0, 50.4]], "symbols": "O O O Hf Hf O O Hf Hf O O O O O O Hf Hf O O Hf Hf O O O O O O Hf Hf O O Hf Hf O O O O O O Hf Hf O O Hf Hf O O O O O O Hf Hf O O Hf Hf O O O F F Ir Ir F F F F F F Ir Ir F F F F F F Ir Ir F F F F F F Ir Ir F F F F F F Ir Ir F F F F F F Ir Ir F F F F F F Ir Ir F F F F", "substrate_atoms": 60, "positions_from_the_learned_potential_A": [[1.21, 3.31, 7.41], [3.4, 0.47, 7.44], [3.82, 3.24, 7.59], [0.03, 4.9, 7.86], [4.98, 1.58, 7.89], [0.85, 6.81, 7.94], [3.27, 5.32, 8.75], [2.53, 3.36, 9.17], [2.54, 7.16, 9.19], [1.27, 1.67, 9.51], [0.75, 4.51, 9.62], [3.82, 1.63, 9.62], [1.26, 6.79, 10.99], [3.22, 3.94, 11.04], [3.78, 6.7, 11.13], [0.02, 1.24, 11.3], [5.02, 5.04, 11.45], [0.7, 3.07, 11.9], [3.21, 1.58, 12.34], [2.52, 6.87, 12.85], [2.52, 3.38, 12.98], [1.26, 5.2, 13.12], [0.69, 0.69, 13.2], [3.78, 5.09, 13.23], [1.26, 3.04, 14.64], [3.21, 0.19, 14.67], [3.78, 2.92, 14.75], [0.0, 4.74, 14.89], [0.0, 1.25, 15.02], [0.69, 6.54, 15.53], [3.21, 5.05, 15.96], [2.52, 3.11, 16.47], [2.52, 6.85, 16.59], [1.26, 1.43, 16.74], [0.69, 4.16, 16.81], [3.78, 1.32, 16.85], [1.26, 6.51, 18.25], [3.21, 3.67, 18.29], [3.78, 6.39, 18.37], [0.0, 0.98, 18.51], [0.0, 4.72, 18.64], [0.71, 2.78, 19.12], [3.26, 1.29, 19.61], [2.52, 6.57, 20.08], [2.5, 3.08, 20.2], [1.25, 4.93, 20.32], [0.77, 0.46, 20.46], [3.77, 4.75, 20.5], [1.22, 2.88, 21.88], [3.32, 7.05, 21.9], [3.74, 2.57, 22.06], [4.99, 4.47, 22.18], [0.01, 0.94, 22.28], [0.77, 6.2, 22.72], [3.27, 4.74, 23.34], [2.42, 2.84, 23.69], [2.54, 6.57, 23.77], [1.48, 1.12, 23.66], [0.71, 3.86, 24.2], [3.98, 0.72, 24.27], [1.15, 6.9, 42.99], [3.59, 3.28, 42.98], [4.89, 2.52, 41.81], [4.89, 6.14, 41.81], [0.74, 4.32, 41.91], [4.0, 0.7, 41.91], [3.24, 5.3, 40.92], [1.51, 1.67, 40.92], [4.08, 2.76, 40.01], [0.66, 6.39, 40.01], [2.36, 5.66, 39.16], [2.38, 2.04, 39.16], [3.24, 0.23, 39.17], [1.5, 3.85, 39.18], [0.7, 1.31, 38.32], [4.04, 4.93, 38.32], [1.54, 6.04, 37.35], [3.2, 2.42, 37.35], [4.89, 1.69, 36.53], [4.89, 5.31, 36.53], [0.72, 3.5, 36.53], [4.02, 7.12, 36.53], [3.21, 4.58, 35.71], [1.53, 0.96, 35.71], [4.06, 2.1, 34.75], [0.68, 5.72, 34.75], [2.37, 4.99, 33.94], [2.37, 1.37, 33.93], [3.24, 6.8, 33.93], [1.5, 3.18, 33.93], [0.69, 0.64, 33.11], [4.05, 4.26, 33.11], [1.54, 5.4, 32.16], [3.2, 1.78, 32.16], [4.89, 1.05, 31.34], [4.89, 4.67, 31.34], [0.72, 2.86, 31.34], [4.02, 6.48, 31.34], [3.21, 3.94, 30.52], [1.53, 0.32, 30.52], [4.03, 1.43, 29.55], [0.71, 5.05, 29.56], [2.39, 4.3, 28.72], [2.35, 0.68, 28.72], [3.23, 6.12, 28.65], [1.52, 2.5, 28.77], [0.65, 7.17, 27.92], [4.13, 3.67, 27.93], [1.61, 4.63, 26.89], [3.16, 1.06, 26.91], [4.84, 0.32, 26.1], [4.95, 3.9, 26.08], [0.73, 2.09, 26.27], [4.02, 5.72, 25.84], [3.21, 3.12, 25.51], [1.48, 6.63, 25.5]], "relaxed_positions_A": [[1.21, 3.31, 7.41], [3.4, 0.47, 7.44], [3.82, 3.24, 7.59], [0.03, 4.9, 7.86], [4.98, 1.58, 7.89], [0.85, 6.81, 7.94], [3.27, 5.32, 8.75], [2.53, 3.36, 9.17], [2.54, 7.16, 9.19], [1.27, 1.67, 9.51], [0.75, 4.51, 9.62], [3.82, 1.63, 9.62], [1.26, 6.79, 10.99], [3.22, 3.94, 11.04], [3.78, 6.7, 11.13], [0.02, 1.24, 11.3], [5.02, 5.04, 11.45], [0.7, 3.07, 11.9], [3.21, 1.58, 12.34], [2.52, 6.87, 12.85], [2.52, 3.38, 12.98], [1.26, 5.2, 13.12], [0.69, 0.69, 13.2], [3.78, 5.09, 13.23], [1.26, 3.04, 14.64], [3.21, 0.19, 14.67], [3.78, 2.92, 14.75], [0.0, 4.74, 14.89], [0.0, 1.25, 15.02], [0.69, 6.54, 15.53], [3.21, 5.05, 15.96], [2.52, 3.11, 16.47], [2.52, 6.85, 16.59], [1.26, 1.43, 16.74], [0.69, 4.16, 16.81], [3.78, 1.32, 16.85], [1.26, 6.51, 18.25], [3.21, 3.67, 18.29], [3.78, 6.39, 18.37], [0.0, 0.98, 18.51], [0.0, 4.72, 18.64], [0.7, 2.77, 19.13], [3.24, 1.28, 19.6], [2.52, 6.57, 20.08], [2.5, 3.07, 20.21], [1.25, 4.93, 20.32], [0.75, 0.44, 20.45], [3.78, 4.75, 20.49], [1.22, 2.87, 21.87], [3.3, 7.06, 21.9], [3.73, 2.57, 22.05], [4.99, 4.47, 22.19], [0.01, 0.94, 22.27], [0.76, 6.2, 22.73], [3.25, 4.74, 23.3], [2.43, 2.82, 23.68], [2.53, 6.56, 23.77], [1.46, 1.11, 23.65], [0.71, 3.85, 24.17], [3.95, 0.77, 24.25], [1.12, 6.84, 42.93], [3.56, 3.22, 42.92], [4.86, 2.46, 41.75], [4.87, 6.08, 41.75], [0.72, 4.26, 41.85], [3.98, 0.64, 41.85], [3.21, 5.23, 40.86], [1.49, 1.61, 40.86], [4.06, 2.7, 39.95], [0.64, 6.33, 39.95], [2.34, 5.6, 39.1], [2.36, 1.98, 39.1], [3.22, 0.17, 39.12], [1.48, 3.79, 39.12], [0.68, 1.25, 38.26], [4.01, 4.87, 38.26], [1.51, 5.98, 37.29], [3.18, 2.36, 37.29], [4.87, 1.63, 36.47], [4.87, 5.25, 36.47], [0.7, 3.44, 36.47], [4.0, 7.06, 36.47], [3.18, 4.52, 35.65], [1.51, 0.89, 35.65], [4.03, 2.03, 34.69], [0.66, 5.66, 34.69], [2.35, 4.93, 33.88], [2.35, 1.31, 33.88], [3.21, 6.74, 33.88], [1.48, 3.12, 33.88], [0.66, 0.58, 33.06], [4.03, 4.19, 33.06], [1.51, 5.34, 32.1], [3.18, 1.72, 32.1], [4.87, 0.99, 31.28], [4.87, 4.61, 31.28], [0.7, 2.8, 31.28], [4.0, 6.42, 31.28], [3.18, 3.88, 30.46], [1.51, 0.25, 30.46], [4.02, 1.4, 29.5], [0.68, 5.01, 29.51], [2.37, 4.28, 28.68], [2.33, 0.66, 28.68], [3.22, 6.1, 28.6], [1.49, 2.48, 28.75], [0.62, 7.16, 27.89], [4.11, 3.65, 27.9], [1.6, 4.64, 26.85], [3.13, 1.09, 26.87], [4.81, 0.34, 26.08], [4.94, 3.91, 26.06], [0.71, 2.1, 26.26], [3.99, 5.73, 25.8], [3.19, 3.14, 25.51], [1.46, 6.65, 25.5]], "largest_force_eV_per_A": 0.076}, "notes_on_the_results": {"warnings": ["Alone, the slab of IrF₃ has states deep in its gap, as a face that isn't fully reconstructed does. Its bare levels, the dipole and the work may therefore be far from a real surface's, and so may the line-up where the crystals hardly bond."]}, "run_times": ["structure search with the learned potential PET-MAD and D3 (116 atoms): 771 s on 16 vCPUs (AMD EPYC).", "r²SCAN+rVV10 potentials and edges of a bulk crystal in our DFT code, 2 runs (8 to 12 atoms): 5 to 10 s each on 16 vCPUs (AMD EPYC, Intel Xeon).", "HSE06 band edges of a bulk crystal in our DFT code, 2 runs (8 to 12 atoms): 9 to 11 s each on 16 vCPUs (AMD EPYC).", "r²SCAN+rVV10 relaxation of a slab in our DFT code, 7 runs (56 to 116 atoms): 34 to 711 s each on 16 vCPUs (AMD EPYC, Intel Xeon).", "r²SCAN+rVV10 single point of a slab in our DFT code, 7 runs (56 to 116 atoms): 56 to 540 s each on 16 vCPUs (AMD EPYC, Intel Xeon)."]}